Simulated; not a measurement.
{"property": "nucleation of a metal on a surface: a small cluster, flat against heaped", "metal": "Zn", "atoms": 4, "substrate": "monolayer MoS₂", "series": ["Zn clusters on monolayer MoS₂, by the number of atoms", "Clusters of 4 atoms on monolayer MoS₂, by the metal", "Clusters of 4 Zn atoms, by the substrate"], "slab": "It's one free-standing layer. Its cell has 48 atoms.", "method": "Plane-wave PAW DFT, with a dipole correction, a 2×2 k-mesh and 0.03 eV of Gaussian smearing, from which the energies are extrapolated to none. r²SCAN+rVV10 (cutoff 450 eV) chose the structures. PBEsol (420 eV) and rev-vdW-DF2 (420 eV) relaxed those again wherever they give a value, with no wider search. Each of these has its own lattice constant. HSE06+D3(BJ) (420 eV) gives single points on r²SCAN+rVV10's structures. In the DFT code each final energy had a search for lower electronic states with collinear spins, which doesn't try every magnetic order. There is no spin–orbit, zero-point or thermal term, and no vibrations were calculated. The free atom is in each method's lowest state, which needn't be the real atom's.", "search": "The learned potentials PET-MAD-S v1.6.0 and PET-OMat-S v1.0.0 (with D3) and a third one relaxed 490 random, grown and altered starts, and any that split or came within 4.3 Å of its periodic image was dropped. r²SCAN+rVV10 at 450 eV on a 1×1 k-mesh shifted off Γ began to relax 18 of their low structures, and went on with 8, of which 4 had the full settings. A potential also chose some of the relaxations' steps, but every structure here ends on DFT's own forces (at most 0.06 eV/Å, or 0.08 in the other relaxed methods).", "definitions": "A cluster is heaped if an atom sits on top of others, or stands over 1.2 Å above one and clearly further from the slab, so an upright one counts. Any other is called flat, and can be tilted, puckered or even three-dimensional. Either may be a saddle. One under which a bond of the slab has parted counts apart, as reacted. Reactions, alloying and defects weren't searched for. But for their difference, the energies are of the lower of flat and heaped, and a positive binding is a gain.", "known_errors": "This method missed our own marks against measurements. In r²SCAN+rVV10, dimers' binding on metals had a median error of 47% (0.09 eV; always guessing the measured median gives 34%), too strong in 6 of 14, with the right sign in 10 of 11 changes over 0.1 eV. Lone atoms' binding, nearly all on metals, had a median error of 26% (0.53 eV; always guessing the measured median gives 15%), too strong in 21 of 26, with the right sign in 48 of 62 changes over 0.1 eV. Whether the flat cluster of six is the lower gave the observed wetting in 50 of 59 pairs, and wrongly said 'wets' in 9 and 'does not wet' in 0, while guessing that metals alone are wetted gets 50. No nitride, silica or passivated face was among these. A search of twice the effort from another seed, on 25 random pairs of this sort, ended over 0.1 eV lower for 8 of 129 structures and as much higher for 1 (by at most 1.2 eV, or 11% of that one's binding against free atoms). It found 6 forms that the first hadn't, and missed 3. With a denser mesh (and a metal one layer thicker) or a wider sheet, the binding per atom of 12 clusters of four against free atoms moved by at most 0.09 eV (2%). Heaped less flat moved by at most 0.11 eV (10% of its mean size), but for one case whose new search missed the lowest heap, by 2.0 eV.", "energies_eV": {"heaped less flat, for the whole cluster (positive if flat is lower)": {"r²SCAN+rVV10": -0.09, "PBEsol": -0.11, "rev-vdW-DF2": -0.03, "HSE06+D3(BJ)": 0.06}, "binding per atom, against lone adatoms": {"r²SCAN+rVV10": 0.32, "PBEsol": 0.34, "rev-vdW-DF2": 0.15, "HSE06+D3(BJ)": 0.08}, "binding of the last atom, against a lone adatom": {"r²SCAN+rVV10": 0.43, "PBEsol": 0.44, "rev-vdW-DF2": 0.19}, "energy per atom over the bulk metal": {"r²SCAN+rVV10": 1.17, "PBEsol": 1.09, "rev-vdW-DF2": 0.79}, "binding per atom, against free atoms": {"r²SCAN+rVV10": 0.51, "PBEsol": 0.49, "rev-vdW-DF2": 0.31, "HSE06+D3(BJ)": 0.49}, "binding against two clusters, of 2 and 2 atoms": {"r²SCAN+rVV10": 0.78, "PBEsol": 0.78, "rev-vdW-DF2": 0.4, "HSE06+D3(BJ)": 0.52}}, "agreement_on_the_sign": {"heaped less flat, for the whole cluster (positive if flat is lower)": "the DFT methods disagree", "binding per atom, against lone adatoms": "all 4 DFT methods agree"}, "structures_in_r²SCAN+rVV10": {"surface_cell_ang": [[12.69, 0.0], [6.34, 10.99]], "flat": {"shape": "planar", "raised_atoms": 0, "distances_between_neighbours_ang": [2.59, 2.61, 2.61, 2.62], "each_atom's_nearest_in_the_slab_ang": ["S 2.92, S 3.01, S 3.09", "S 3.06, S 3.21", "S 2.87, S 3.13", "S 2.85, S 3.17, S 3.27"], "heights_over_the_clean_slab's_highest_atom_but_H_ang": [2.39, 2.69, 2.49, 2.47], "largest_move_of_a_slab_atom_but_H_ang": 0.03, "bader_charge_e": 0.55, "atoms'_Hirshfeld_moments_muB": [0.0, 0.0, 0.0, 0.0], "moment_of_the_cell_muB": 0.0, "highest_filled_and_lowest_empty_level_on_the_mesh_from_the_vacuum_eV": [-4.85, -3.98], "binding_within_the_cluster_lifted_off_and_frozen_eV": 0.66, "binding_of_that_frozen_cluster_to_the_slab_eV": 1.3, "distance_to_its_periodic_image_ang": 7.6, "atoms_from_its_middle_ang": ["Zn -0.10 -0.50 -0.12", "Zn 0.50 -3.01 0.18", "Zn -1.51 1.69 -0.02", "Zn 1.10 1.82 -0.04"], "nearest_slab_atoms_ang": ["S -0.17 1.19 -2.51", "S 1.41 -1.53 -2.52", "S -0.18 -4.29 -2.50", "S -1.76 -1.54 -2.50", "S -3.34 1.19 -2.51", "S 2.99 1.19 -2.52", "S 1.40 3.94 -2.51", "S -1.76 3.94 -2.50"]}, "heaped": {"shape": "three-dimensional", "raised_atoms": 1, "distances_between_neighbours_ang": [2.6, 2.61, 2.61, 2.65, 2.66, 2.66], "each_atom's_nearest_in_the_slab_ang": ["S 4.92", "S 3.12, S 3.37, S 3.38", "S 3.11, S 3.34, S 3.35", "S 3.11, S 3.34, S 3.37"], "heights_over_the_clean_slab's_highest_atom_but_H_ang": [4.89, 2.71, 2.69, 2.7], "largest_move_of_a_slab_atom_but_H_ang": 0.03, "bader_charge_e": 0.31, "atoms'_Hirshfeld_moments_muB": [0.0, 0.0, 0.0, 0.0], "moment_of_the_cell_muB": 0.0, "highest_filled_and_lowest_empty_level_on_the_mesh_from_the_vacuum_eV": [-5.39, -4.15], "binding_within_the_cluster_lifted_off_and_frozen_eV": 1.43, "binding_of_that_frozen_cluster_to_the_slab_eV": 0.62, "distance_to_its_periodic_image_ang": 10.1, "atoms_from_its_middle_ang": ["Zn -0.01 -0.01 1.64", "Zn 1.30 0.77 -0.53", "Zn 0.02 -1.50 -0.56", "Zn -1.31 0.74 -0.55"], "nearest_slab_atoms_ang": ["S 0.01 0.01 -3.28", "S -3.16 0.01 -3.24", "S 1.60 -2.73 -3.24", "S -1.58 -2.73 -3.24", "S 1.59 2.76 -3.24", "S -1.57 2.76 -3.24", "S 3.18 0.01 -3.24"]}}, "states_in_HSE06+D3(BJ)": {"flat": {"moment_of_the_cell_muB": 0.0, "highest_filled_and_lowest_empty_level_on_the_mesh_from_the_vacuum_eV": [-4.76, -3.72]}, "heaped": {"moment_of_the_cell_muB": 0.0, "highest_filled_and_lowest_empty_level_on_the_mesh_from_the_vacuum_eV": [-5.41, -3.92]}, "clean slab": {"band_edges_from_the_vacuum_on_a_3x3_mesh_through_Gamma_eV": [-6.38, -4.23]}, "D3's_part_of_heaped_less_flat_which_can_jump_with_coordination_eV": 0.3}, "beyond_DFT": "RPA single points on r²SCAN+rVV10's structures put the heaped cluster -0.04 eV from the flat one. They take PBEsol's orbitals without spin, a cutoff of 570 eV, a screening cutoff of 300 eV and the same k-mesh, and their convergence in those wasn't tested.", "lone_adatom": {"binding_against_the_free_atom_eV": {"r²SCAN+rVV10": 0.19, "PBEsol": 0.16, "rev-vdW-DF2": 0.16, "HSE06+D3(BJ)": 0.42}, "in_r²SCAN+rVV10": {"each_atom's_nearest_in_the_slab_ang": ["S 3.21"], "heights_over_the_clean_slab's_highest_atom_but_H_ang": [2.64], "largest_move_of_a_slab_atom_but_H_ang": 0.01, "bader_charge_e": 0.1, "atoms'_Hirshfeld_moments_muB": [0.0], "moment_of_the_cell_muB": 0.0, "highest_filled_and_lowest_empty_level_on_the_mesh_from_the_vacuum_eV": [-5.79, -4.22]}}, "free_atom's_unpaired_electrons": {"r²SCAN+rVV10": 0.0, "PBEsol": 0.0, "rev-vdW-DF2": 0.0, "HSE06+D3(BJ)": 0.0}, "bulk_metal_cohesive_energy_eV": {"r²SCAN+rVV10": 1.69, "PBEsol": 1.58, "rev-vdW-DF2": 1.1}, "clean_slab_in_r²SCAN+rVV10": {"band_edges_from_the_vacuum_on_a_3x3_mesh_through_Gamma_eV": [-6.16, -4.39]}, "other_runs": "Those of the lone adatom, the clean slab and the other references are in this pair's record of two atoms, and each smaller cluster's in its own.", "run_times": ["relaxations with a learned potential, and not DFT, 5 runs (52 atoms): 1 to 13 s each on one shared H100.", "search for a cluster's structures on the learned potential PET-MAD-S v1.6.0 (52 atoms): 249 s on 8 vCPUs (AMD EPYC).", "search for a cluster's structures on the learned potential PET-OMat-S v1.0.0 (52 atoms): 263 s on 8 vCPUs (AMD EPYC).", "r²SCAN+rVV10 points of a first look at a cluster, in the DFT code, 9 runs (52 atoms): 66 to 168 s each on 8 vCPUs (AMD EPYC, AMD EPYC 9755, Intel Xeon).", "r²SCAN+rVV10 points of a first look at a cluster (first steps chosen on PET-MAD-S v1.6.0, corrected to them), in the DFT code, 3 runs (52 atoms): 82 to 188 s each on 8 vCPUs (AMD EPYC, AMD EPYC 9755).", "r²SCAN+rVV10 points of a first look at a cluster (first steps chosen on PET-OMat-S v1.0.0, corrected to them), in the DFT code, 6 runs (52 atoms): 107 to 165 s each on 8 vCPUs (AMD EPYC 9755, Intel Xeon).", "r²SCAN+rVV10 points that relax a cluster, in the DFT code, 8 runs (52 atoms): 37 to 71 s each on 8 vCPUs (AMD EPYC, AMD EPYC 9755, Intel Xeon).", "r²SCAN+rVV10 points that relax a cluster, with the search for lower states, in the DFT code, 4 runs (52 atoms): 290 to 603 s each on 16 vCPUs (AMD EPYC, AMD EPYC 9755, Intel Xeon, Intel Xeon 6975P-C).", "PBEsol points that relax a cluster, with the search for lower states, in the DFT code, 2 runs (52 atoms): 106 to 246 s each on 16 vCPUs (Intel Xeon, Intel Xeon 6975P-C).", "rev-vdW-DF2 points that relax a cluster, with the search for lower states, in the DFT code, 2 runs (52 atoms): 96 to 162 s each on 16 vCPUs (Intel Xeon, Intel Xeon 6975P-C).", "HSE06+D3(BJ) single point of a cluster on its slab, with the search for lower states, in the DFT code, 2 runs (52 atoms): 534 to 584 s each on 32 vCPUs (Intel Xeon).", "r²SCAN+rVV10 single points of a cluster lifted off its slab, with the search for lower states, in the DFT code, 2 runs (4 atoms): 39 to 45 s each on 8 vCPUs (AMD EPYC 9755, Intel Xeon).", "RPA single points on PBEsol's orbitals in the DFT code (52 atoms): 6,206 s on one H100."]}